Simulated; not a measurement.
{"title": "Si dissolved in tetragonal W₂N", "series": ["Guests in tetragonal W₂N, between the sites", "Guests in tetragonal W₂N, on the N site", "Guests in tetragonal W₂N, on the W site", "Si in conducting nitrides, between the sites", "Si in conducting nitrides, on a metal's site", "Si in conducting nitrides, on a non-metal's site"], "method": "Plane-wave PAW DFT in our DFT code, in a neutral periodic cell of the ideal crystal, of fixed size, at 0 K, with no zero-point energy or spin–orbit coupling. The learned potentials PET-MAD-S 1.6 and PET-OMat-S 1.0 proposed starting structures, and give none of the values. r²SCAN relaxed them with quicker settings: a 2×2×2 k-mesh, a smearing of 0.2 eV, coarser grids, larger cores for a host's late metals, and plane waves that fade out around 390 eV. r²SCAN's energies are single points at those structures, on a 6×6×6 mesh (interpolated from a coarser one) with that cutoff at 510 eV and a search for lower electronic and magnetic states, and are extrapolated from a smearing of 0.1 eV to none. PBEsol, RPBE and optB86b-vdW gave single points on the coarse mesh, with spin only where r²SCAN has moments and with those structures stretched to each one's own lattice, and take r²SCAN's correction for the mesh.", "definitions": "A solution energy is that of putting one guest atom in the crystal, and is positive where that costs energy. The guest comes from diamond-cubic Si. A removed host atom joins its own pure element (body-centred cubic W; N₂ gas), so energies for different sites aren't for one equilibrium. A relaxation volume is by how much the defect would swell the crystal at a fixed shape (which the bulk modulus also assumes), from the cell's pressure. The strain energy is roughly what that swelling would take off the solution energy, and hasn't been taken off.", "known_errors": "These solution energies haven't been checked against measurements. In tests, a final mesh 1.6 times as dense moved 9 solution energies by 0.03 eV on average (0.9% of their size, and 0.06 eV at most). Cells of twice the size moved 15 solution energies by 0.05 eV on average (1.4% of their size, and 0.19 eV at most). VASP in our DFT code's place moved 9 solution energies by 0.01 eV on average (0.3% of their size, and 0.03 eV at most).", "doubts": ["Some of these results are doubtful; see the notes after them."], "host": {"name": "tetragonal W₂N", "structure": "β-Mo₂N type, which is rock salt with ordered vacancies on half the nitrogen sites", "space_group": "I4_1/amd (141)", "r²SCAN lattice constants, Å": [4.288, 4.288, 7.86], "r²SCAN bulk modulus, GPa": 364, "supercell": "96 sites, at least 11.63 Å from their images", "formation energy, eV per atom": {"r²SCAN": -0.11, "PBEsol": -0.22, "RPBE": 0.06, "optB86b-vdW": -0.2}, "r²SCAN mean Bader charges, e": {"W": 0.84, "N": -1.68}}, "sites": {"on the W site": {"solution energy, eV": {"against pure W": {"r²SCAN": 0.44, "PBEsol": 0.12, "RPBE": 0.1, "optB86b-vdW": 0.27}}, "agreement": "r²SCAN, PBEsol, RPBE and optB86b-vdW put it from 0.10 to 0.44 eV, a spread of 77% of r²SCAN's value.", "in r²SCAN": {"guest's nearest atoms' distances, Å": {"N": [1.75]}, "guest's Bader charge, e": 1.05, "guest's Bader volume, Å³": 9.2, "guest's moment, μB": 0.0, "relaxation volume, Å³": 0.7, "those distances in the perfect crystal, Å": {"N": [2.11, 2.15, 2.15], "W": [2.72, 2.72]}, "guest's distance from the site, Å": 0.42, "largest move of a host atom, Å": 0.78, "strain energy of the fixed cell, eV": 0.0, "atoms around the guest (x y z from it, Å)": "N 0.00 0.00 -1.75; N 0.00 -2.25 -0.57; N 0.00 2.26 -0.57; W -2.10 0.00 1.19; W 2.10 0.00 1.19; W 0.00 -2.13 1.54; W 0.00 2.14 1.54; W -1.98 0.00 -2.47; W 1.98 0.00 -2.47; W -2.14 -2.28 -0.69; W 2.14 -2.27 -0.69; W -2.14 2.28 -0.69; W 2.14 2.28 -0.69; W 0.00 0.01 3.21; W 0.00 -2.02 -2.61; W 0.00 2.03 -2.61; N -2.15 -2.15 1.42; N 2.15 -2.15 1.42; N -2.15 2.16 1.42; N 2.15 2.16 1.42"}}, "on the N site": {"solution energy, eV": {"against pure N": {"r²SCAN": 4.78, "PBEsol": 4.7, "RPBE": 3.78, "optB86b-vdW": 4.72}}, "agreement": "r²SCAN, PBEsol, RPBE and optB86b-vdW put it from 3.78 to 4.78 eV, a spread of 21% of r²SCAN's value.", "in r²SCAN": {"guest's nearest atoms' distances, Å": {"W": [2.27, 2.28, 2.33, 2.39, 2.47, 2.49, 2.7], "N": [2.72, 2.92]}, "guest's Bader charge, e": -0.22, "guest's Bader volume, Å³": 11.2, "guest's moment, μB": 0.0, "relaxation volume, Å³": 13.8, "those distances in the perfect crystal, Å": {"W": [2.11, 2.11, 2.15, 2.15, 2.15, 2.15]}, "guest's distance from the site, Å": 0.5, "largest move of a host atom, Å": 0.57, "strain energy of the fixed cell, eV": 0.19, "atoms around the guest (x y z from it, Å)": "W 0.59 2.17 0.27; W -2.18 -0.64 0.16; W 0.37 -0.52 -2.24; W 0.37 -0.39 2.33; W 2.44 -0.31 0.20; W 0.25 -2.48 0.06; W -1.55 1.62 -1.50; N -1.82 -0.42 -1.98; N 0.33 1.75 2.31; W -1.76 1.65 1.87; N 2.44 -0.36 -1.92; N 0.29 -2.52 2.17"}}, "added, as an interstitial": {"solution energy, eV": {"r²SCAN": 4.6, "PBEsol": 4.27, "RPBE": 3.94, "optB86b-vdW": 4.18}, "agreement": "r²SCAN, PBEsol, RPBE and optB86b-vdW put it from 3.94 to 4.60 eV, a spread of 14% of r²SCAN's value.", "in r²SCAN": {"form": "The guest lies off the sites, 1.73 Å from the nearest. Empty or shared site: N (2.9 Å from the guest). An atom of N (5.0 Å from the guest) lies off the sites, 2.02 Å from an atom of W.", "guest's nearest atoms' distances, Å": {"W": [2.23, 2.25, 2.35, 2.4, 2.41, 2.45], "N": [2.83, 2.88]}, "guest's Bader charge, e": -0.08, "guest's Bader volume, Å³": 11.2, "guest's moment, μB": 0.0, "relaxation volume, Å³": 22.0, "atoms around the guest (x y z from it, Å)": "W -0.05 0.41 2.19; W 0.01 0.02 -2.25; W 0.00 -2.34 -0.22; W 2.38 0.13 -0.28; W -2.39 0.12 -0.28; W -0.02 2.45 0.04; N 2.09 0.14 1.91; N -2.16 0.15 1.90; N -2.10 -2.00 0.05; N 2.10 -2.00 -0.08; N -0.01 2.25 -2.10; N 2.12 2.24 -0.11; N -2.14 2.23 -0.11", "strain energy of the fixed cell, eV": 0.47}}}, "notes_on_the_results": {"doubts": ["In r²SCAN this ideal crystal would gain by forming vacancies at any chemical potentials, so a real one probably differs from it, and nothing is given for an equilibrium.", "With the quicker settings r²SCAN also found a structure 0.56 eV under the lowest interstitial, in which the defect has come apart or disordered the host. It isn't counted."]}, "run_times": ["r²SCAN relaxation of the perfect supercell, in our DFT code (96 atoms): 58 s on 16 vCPUs (AMD EPYC).", "r²SCAN single points at the full cutoff, on the fine mesh with a search for lower electronic states, and on the coarse mesh, in our DFT code, 12 runs (96 to 97 atoms): 834 to 3,344 s each on 16 vCPUs (AMD EPYC, Intel Xeon).", "single points in PBEsol, RPBE, optB86b-vdW, in our DFT code, 4 runs (96 to 97 atoms): 110 to 2,680 s each on 8 vCPUs (AMD EPYC, Intel Xeon).", "relaxations of a reference crystal or molecule in each functional, in our DFT code, 8 runs (1 to 8 atoms): 6 to 37 s each on 8 vCPUs (AMD EPYC).", "a search for single sites' forms with the learned potential PET-MAD-S 1.6, which only proposes structures, 2 runs (96 atoms): 79 to 163 s each on 4 vCPUs (AMD EPYC, Intel Xeon).", "r²SCAN relaxations of one site, in our DFT code, 2 runs (96 atoms): 112 to 378 s each on 8 vCPUs (AMD EPYC).", "a search for forms and paths with the learned potential PET-MAD-S 1.6, which only proposes structures, 2 runs (97 atoms): 2,813 to 3,537 s each on 8 vCPUs (AMD EPYC).", "a stretch of the search for the lowest path, which is many r²SCAN relaxations and elastic bands, in our DFT code, 10 runs (97 atoms): 1,236 to 3,714 s each on 16 vCPUs (AMD EPYC, Intel Xeon).", "single points in HSE06, in our DFT code (97 atoms): 45 s on one H100."]}